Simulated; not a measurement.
{"reaction": "Sc(CH3O)2Br + CH3OH → Sc(CH3O)3 + HBr", "what": "Protolysis in the gas: the CH3O of CH3OH takes the place of Br on Sc, and that leaves with its H.", "about": "One reaction of two uncharged molecules in the gas. The first is a precursor for atomic layer or chemical vapour deposition, a fragment of one or the product of its earlier exchanges, and the other a co-reactant, etchant, by-product or radical that it may meet. Such reactions run where doses overlap, and are only analogues of those on a surface. The reaction was listed by rule, so the same pair may react faster in another way, and its molecules may never have been made. Each is taken as a monomer, though some, such as BH3 and many of Al's, dimerise. Formulas show which atoms are joined, and no multiple bonds.", "method": {"program": "PySCF 2.15.1, in Gaussian basis sets with density fitting. Elements beyond Kr have scalar-relativistic core potentials, and lighter ones no relativity.", "search": "The learned potential OrbMol-v2 searched each molecule's shapes, conformers and spins. It sought the path from random guesses with the bonds half made, and by drawing the free molecules together, and followed each saddle down on both sides. Isomers of one complex are taken to interconvert freely.", "structures": "The lowest few forms of each molecule and the lowest path's saddles were relaxed in ωB97X-D3(BJ), in def2-TZVP with def2-SVP on C and H. So were that path's intermediates, and the reactants' complex and the deepest one where the potential binds them by over 34 kJ/mol, in one whole spin. That functional also gave the harmonic vibrations (by finite differences), the dipoles, the Mayer bond orders and the Hirshfeld charges, whose free atoms are spherical, spin-restricted Hartree–Fock ones.", "energies": "Single points on those structures in def2-TZVPD, with no counterpoise correction. ωB97M-V is the main method, and each molecule has the spin that is lowest in it. Open shells are unrestricted, and so is a singlet saddle, pair's complex or molecule with a partly filled d shell, where ωB97X-D3(BJ) finds that lower. Those states were tested for stability only in that functional, from which the others start. The d⁰ molecules of Cr, Ru and Os were tested too, unless a doubt says otherwise, but are taken as open shells only where all four functionals prefer that by 8 kJ/mol or more, since exact exchange favours it. Other singlet molecules are restricted and untested. r²SCAN has no exact exchange, and usually puts barriers too low. Spin–orbit coupling is left out, but for the levels of free O, OH and halogen atoms, which are from separate first-order PBE0 runs in our DFT code.", "CCSD(T)": "On restricted Hartree–Fock orbitals with a frozen core, in def2-TZVPP, plus MP2's change on going to def2-QZVPP. It isn't extrapolated to a complete basis. Transition metals' outer s and p shells, and the d shells of Ga to Br and In to I, are correlated in these valence bases with no counterpoise correction, which overbinds their saddles and complexes (by up to 26 kJ/mol, or 39%, in a few tests in MP2).", "thermal_terms": "Ideal gases at 1 bar, of rigid rotors with unscaled harmonic vibrations, each in one conformer. The entropy of modes under about 100 cm⁻¹ is damped by Grimme's formula. All the methods share these terms.", "rates": "Transition-state theory from the free reactants over each saddle, with Eckart's tunnelling. That is in series with their meeting, as hard spheres 5 Å across, and with the products' parting, by detailed balance with such a meeting (or for a single product, with its falling apart at kT/h). They're forward rates, in the limit of high pressure, with any complex in a steady state. An error of 10 kJ/mol changes one eightfold at 300 °C. The shared entropies' error can be tenfold too, and isn't in the spread."}, "known_errors": ["Against measurements on small molecules, ωB97M-V missed three of our five marks. Its reaction enthalpies are off by 7 kJ/mol on average (8%) in 27 cases with no transition metal, which passed, and by 20 (24%) in 14 with one, which missed. Its 16 rates of abstraction are off threefold on average, which passed. Its 12 other rates are off twentyfold, and their changes between like cases by 106%, which missed. The worst are its only two of transition metals: Ti(NMe2)4 with NH3 is ten million times too slow, for no known reason, and Fe(CO)4 with H2, which changes spin, 20,000 times too fast. Its 20 activation energies are off by 7 kJ/mol (42%), which missed. In that order CCSD(T), which lacks that Ti case, is off by 6%, 16%, elevenfold, eightfold and 21%. Four more cases have no calculated rate. Nearly all the rates are of silanes and germanes, and none is of Mo, W, Ru, Rh or Ir, nor of an exchange between centres, a silylation, an addition to an oxo or a transfer of O.", "In 47 random cases with a rate, most of them small, a separate search from other random starts gave one over ten times higher in 1 (2%), by 300,000 times, and over ten times lower in 2.", "DFT refines only the potential's lowest saddle for a stage, unless that fails. "], "molecules": {"Sc(CH3O)2Br": {"spin": "singlet", "reacting_bonds": ["Sc–Br 2.49 Å, order 0.92"], "charges_e": ["Sc +0.76"], "dipole_D": 4.06, "symmetry_number": 2}, "CH3OH": {"spin": "singlet", "reacting_bonds": ["H–O 0.96 Å, order 0.98"], "dipole_D": 1.78, "symmetry_number": 1}, "Sc(CH3O)3": {"spin": "singlet", "reacting_bonds": ["Sc–O 1.88 Å, order 0.87"], "charges_e": ["Sc +0.84"], "dipole_D": 0.02, "symmetry_number": 6}, "HBr": {"spin": "singlet", "reacting_bonds": ["H–Br 1.42 Å, order 0.99"], "dipole_D": 0.95, "symmetry_number": 1}}, "reaction_enthalpy_at_298_K_kJ_mol": {"ωB97M-V": 48.5, "PW6B95-D3(BJ)": 48.9, "PBE0-D3(BJ)": 52.5, "r²SCAN-D4": 48.9, "CCSD(T)": 47.0, "range": "5.5 kJ/mol, 11% of their mean size", "signs": "agree"}, "of_which_zero_point_kJ_mol": -14.0, "reaction_entropy_at_298_K_J_mol_K": -4.9, "ωB97M-V_reaction_free_energy_at_1_bar_kJ_mol": {"100 °C": 50.9, "200 °C": 52.0, "300 °C": 53.1, "400 °C": 54.2}, "paths": [{"whole_spin": "singlet", "tries": 76, "path": "The lowest found. A lower one may exist.", "stages": [{"no_barrier": "On the potential the free products can fall together into the reactants' complex with no barrier. ωB97X-D3(BJ) single points at 23 places on that approach, from +2 to -192 kJ/mol over those molecules in their lowest spins, show none over 4 kJ/mol, though one between two of them wouldn't show, and that functional and basis tend to bind more than ωB97M-V does."}], "lowest_complexes_found": [{"what": "the reactants' complex", "enthalpy_over_the_free_reactants_at_298_K_kJ_mol": {"ωB97M-V": -109.6, "PW6B95-D3(BJ)": -104.4, "PBE0-D3(BJ)": -106.2, "r²SCAN-D4": -108.9, "range": "5.2 kJ/mol, 5% of their mean size", "signs": "agree"}, "entropy_at_298_K_J_mol_K": -145.6, "parting": ["Sc–Br 2.53 Å, order 0.81", "H–O 0.97 Å, order 0.92"], "forming": ["Sc–O 2.21 Å, order 0.31", "H–Br 2.77 Å, order 0.04"], "charge_on_the_first_reactants_atoms_e": -0.25}]}], "rates": {"no_saddle": "The methods enter only by the reaction's free energy, so their agreement says nothing of the rate's error.", "°C": [100, 200, 300, 400], "log10_rate_constant_cm3_per_molecule_and_s": {"ωB97M-V": [-16.6, -15.2, -14.3, -13.6], "PW6B95-D3(BJ)": [-16.7, -15.2, -14.3, -13.6], "PBE0-D3(BJ)": [-17.2, -15.6, -14.6, -13.9], "r²SCAN-D4": [-16.7, -15.2, -14.3, -13.6], "CCSD(T)": [-16.4, -15.0, -14.1, -13.5], "range": [0.8, 0.6, 0.5, 0.4]}, "ωB97M-V_log10_chance_per_collision": [-7.3, -5.9, -5.0, -4.3], "ωB97M-V_limited_at_300_°C_by": "the products' parting, so this is only a ceiling, and the need to line up can make the real rate far lower"}, "run_times": ["search over shapes, conformers and spins, with the learned potential OrbMol-v2, 4 runs (2 to 16 atoms): 12 to 34 s each on 4 vCPUs (AMD EPYC, Intel Xeon).", "ωB97X-D3(BJ) relaxations and vibrations, and single points in four functionals, in PySCF, 2 runs (12 to 16 atoms): 558 to 722 s each on 8 vCPUs (AMD EPYC, Intel Xeon).", "ωB97X-D3(BJ) relaxations and vibrations, and single points in four functionals, in PySCF, 2 runs (2 to 6 atoms): 10 to 31 s each on 4 vCPUs (AMD EPYC).", "search for a reaction's path, with the learned potential OrbMol-v2 (18 atoms): 439 s on 16 vCPUs (AMD EPYC).", "ωB97X-D3(BJ) single points along a path, in PySCF (18 atoms): 598 s on 8 vCPUs (AMD EPYC).", "ωB97X-D3(BJ) relaxation of a complex, its vibrations, and single points in four functionals, in PySCF (18 atoms): 2,390 s on 8 vCPUs (AMD EPYC).", "CCSD(T) in a triple-zeta basis, and MP2 in that and a quadruple-zeta one, in PySCF, 2 runs (12 to 16 atoms): 1,659 to 3,010 s each on 16 vCPUs (Intel Xeon).", "CCSD(T) in a triple-zeta basis, and MP2 in that and a quadruple-zeta one, in PySCF, 2 runs (2 to 6 atoms): 6 to 21 s each on 4 vCPUs (AMD EPYC)."]}